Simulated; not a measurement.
{"formula": "Cu2CrTe4", "space_group": "P-42m", "property": "magnetocrystalline anisotropy and orbital moments", "method": {"name": "r²SCAN with spin–orbit coupling, in the projected form, by second variation, summed by tetrahedra", "program": "dft", "known_error": "On 20 ferromagnetic metals in our tests, given their measured structures and orders, it had the measured easy direction for 16 and the anisotropy constant within a factor of two for 10, but another order can reverse its sign. r²SCAN has no unique form for spins that can tilt. On 60 random magnets with small cells, in the DFT code but with smearing, older PAW data and coarser k-meshes, the spin–orbit part in its multicollinear form, which we trust less, differed from the projected form's by a median of 21%, and had the other sign for 6. In the projected form, second variation came within 10% of self-consistent runs for 56 of the 58 of those that had both."}, "notes": ["In the calculated order, spins are opposed in all of the Cr–Cr pairs at 5.62 Å and in none at 5.83 Å. The real crystal's pattern can be another.", "The anisotropy is for 0 K, and includes the dipolar energy. We haven't tested the orbital moments against measurements.", "The remaining notes are on the crystal's structure and ground state.", "r²SCAN+rVV10 can give a metal moments that are too large, or that the real one lacks, and can choose the wrong order."], "values": {"anisotropy_constant_MJ_per_m3": 3.57, "anisotropy_energy_meV_per_magnetic_atom": 4.1, "easy_axis": "c", "direction_is_clear_of_the_k_point_error": true, "orbital_moments_μB": {"spins along c": {"Cr": -0.026, "Te": 0.027}, "spins along a": {"Cr": -0.015, "Te": 0.018}}}, "structure": {"cell": {"a": 5.623, "c": 5.834}, "sites": [["Cu", "2e", 0.5, 0, 0], ["Cr", "1a", 0, 0, 0], ["Te", "4n", 0.2458, 0.2458, 0.2732]], "relaxed_in": "r²SCAN+rVV10", "starting_structure": "a guess, made by putting other elements into a structure that a learned potential had relaxed, and scaling its cell"}, "ground_state": {"method": "r²SCAN+rVV10", "program": "dft", "energy_above_hull_meV_per_atom": 196, "magnetic_order": "antiferromagnetic"}, "notes_on_the_results": {"notes": ["Spin–orbit coupling is added to the collinear state by second variation. In r²SCAN the spin moments within atomic spheres are Cr ±2.26, Te ±0.12 μB.", "The easy axis is c. Spins at right angles to it, along a, cost 4.12 meV per magnetic atom more, so K = 3.57 MJ/m³, to within about 0.04 from the k-points and how they are summed.", "In meV per magnetic atom, the energy along a less that along c is made of +4.06 from spin–orbit coupling in second variation with smearing, +0.06 from removing the smearing and +0.00 from the dipolar fields between the atoms (without a sample's shape). Half the change in each element's spin–orbit energy is Cu +0.15, Cr +0.14, Te +3.70. That splits what two elements cause together equally between them, and would add up to the first part if second order were exact.", "Orbital moments are means over a site's atoms, projected on orthogonalised (Löwdin) atomic orbitals, in second variation, and positive where parallel to the atom's spin.", "The dipolar part is summed over the spin density of the run without spin–orbit coupling. It leaves out each atom's field on itself, taking an atom to be all the points that lie nearest to it.", "In its projected form, r²SCAN sees the spin density only along the direction that is being tested, so a tilt of the spins away from that direction has no exchange field.", "The finest k-mesh has 1,400 points. The directions' energies are summed on it by tetrahedra, which have no smearing but converge more slowly with the k-mesh. The density, the spin and orbital moments and the elements' shares have a Gaussian smearing of 0.1 eV. The PAW data and the cutoff, of 528 eV, are the defaults of the DFT code."]}, "run_times": {"this_property": ["r²SCAN single point (14 atoms, 175 k-points, spin-polarised): 82 s on 8 vCPUs (Intel Xeon).", "NumPy and SciPy, dipolar sum over the spin density: 17 s on 8 vCPUs (Intel Xeon).", "r²SCAN single point with force-theorem magnetic anisotropy, continued from the converged state (14 atoms, 175 k-points, 1,400-point k-mesh for the non-self-consistent bands, spin-polarised): 13 min on 8 vCPUs (Intel Xeon).", "Together these used 2.0 vCPU-hours."]}}